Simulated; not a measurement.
{"formula": "AcBS3", "space_group": "Pna2_1", "property": "Bader charges", "method": {"name": "r²SCAN, with Bader's analysis of the density", "program": "our DFT code", "known_error": "In our tests on over 100 crystals, our DFT code's and VASP's mean charges of an element differed by 0.01 e in the median, and by about 0.3 e at most, in perchlorates, where our DFT code's match a calculation with all the electrons."}, "notes": ["A Bader charge is not an oxidation state: in a salt it's usually smaller, and in an alloy it also counts how the atoms share the space.", "Our own script averages the atoms' charges, and gives any maximum of the density on a bond between two like atoms of a non-metal or metalloid to those atoms.", "The values leave out spin–orbit coupling.", "The remaining notes are on the crystal's structure and ground state.", "The gap in r²SCAN is typically 20 to 30% too narrow, by our tests."], "values": {"mean_charges_e": {"Ac": 2.14, "B": 1.76, "S": -1.3}, "mean_basin_volumes_Å3": {"Ac": 23.8, "B": 4.3, "S": 28.9}}, "structure": {"cell": {"a": 7.966, "b": 6.203, "c": 9.286}, "sites": [["Ac", "4a", 0.1115, 0.0692, 0], ["B", "4a", 0.149, 0.5878, 0.1726], ["S", "4a", 0.0103, 0.5812, 0.0186], ["S", "4a", 0.1718, 0.8249, 0.2876], ["S", "4a", 0.2064, 0.864, 0.7056]], "relaxed_in": "r²SCAN", "starting_structure": "a guess, made by putting other elements into another crystal's structure, and relaxing or resizing it with learned potentials"}, "ground_state": {"method": "r²SCAN", "program": "our DFT code", "energy_above_hull_meV_per_atom": 0, "magnetic_order": "none"}, "run_times": {"this_property": ["Our DFT code, r²SCAN single point with Bader charges (20 atoms, 80 k-points): 92 s on 4 vCPUs (Intel Xeon)."]}}